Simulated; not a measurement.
{"material": "P6₃/mmc MnSb(10-10) on Pnma SrZrO₃(001)", "family": "metals on semiconductors and insulators", "design": {"substrate": "SrZrO3", "film": "MnSb", "fit": 1}, "method": "One abrupt interface between two stoichiometric slabs in vacuum, at 0 K, with the film strained to the substrate. Indices are on the axes of each space group's standard setting. Each crystal was relaxed beforehand in r²SCAN+rVV10 in VASP. The learned potential PET-MAD ranked its faces and endings, and with D3 chose the arrangement, and but for magnetic metals and some other magnets set the film's thinning and inner displacements and each slab's far face, which DFT holds as they are. r²SCAN+rVV10 in our DFT code (PAW, 480 eV, dipole correction) relaxed up to 6 Å on each side of the interface, and the same atoms of each slab alone, for up to three pairs of endings. The values are those of the pair with the highest work of separation less the cost of its two cuts, which is the potential's less what the bare slabs gain in DFT. Band edges are those of the unstrained bulk crystals in HSE06, plus any spin–orbit shift from r²SCAN in VASP, lined up by the atoms' potentials in each slab's middle, and followed to the interface along any field there.", "check_against_measurements": {"summary": "The barriers were compared with published measurements on 249 pairs, whatever face was measured and with a pair's two barriers related by its measured gap, and were 0.45 eV off for electrons and 0.53 for holes (root mean square), with the largest misses on wide gaps. Their differences between two substrates under one metal beat predicting none, though for electrons only narrowly without the gaps of over 5 eV, but those between two metals on one substrate didn't: they were 0.44 eV off against 0.38, though 70% of those measured at 0.2 eV or more had the right sign. The works were compared with those of 62 pairs, mostly from liquid drops on ceramics or glass and then raised by 28% (the median by which the solid metals' calculated surface energies exceed their liquids' measured surface tensions), and were 0.76 J/m² too high on average, most of all on nitrides, SiC and diamond, and their differences were worse than predicting none (1.04 against 0.54 J/m²). The dipole is unchecked. Where two metals' barriers were calculated to differ by 0.65 eV or more, the measured difference was typically a third of that, so a ranking of metals is the calculation's, and may not hold in real contacts. The 25 electron barriers that were calculated at 0.6 eV or less, with 1.5 eV or more for holes, were 0.5 eV too low on average. About a fifth of the library was added after this comparison: most of its magnets, ordered alloys and semimetals, every crystal of over 24 atoms, and those with Pr, Nd or a noble gas. Eleven electron barriers with those metals, seven of them Cr's, were then 0.77 eV off, or 0.43 without Cr on BN, which was 2.2 eV too low. Three more were stopped unfinished.", "properties": {"electron barrier": {"bar": "missed, with an error in a change of substrate of 0.63 eV, against a bar of 0.40 and 1.31 for predicting no change", "least_change_taken_as_resolved": "0.65 eV"}, "hole barrier": {"bar": "missed, with an error in a change of substrate of 0.80 eV, against a bar of 0.40 and 1.71 for predicting no change", "least_change_taken_as_resolved": "0.8 eV"}}, "failed": {"a barrier's change between two metals on one substrate": "an error of 0.44 eV, against a bar of 0.40 and 0.38 for predicting no change", "work of separation": "an error in a change of 1.04 J/m², against a bar of 0.45 and 0.54 for predicting no change"}}, "known_limit": "Against measurements of liquid metals on crystals with a gap, this method's works of separation did worse than predicting no change. They are those of ideal, clean faces, and can be many times the measured ones, above all on diamond, SiC and nitrides.", "warnings": ["r²SCAN often makes a magnetic metal's moments too large, as it may MnSb's.", "Nothing tests how far the two crystals would react in time, or whether this interface could be grown. Other faces, endings or oxygen contents can give very different values."], "substrate": {"formula": "SrZrO3", "space_group": "Pnma", "lattice_lengths_A": [5.826, 8.203, 5.782], "face": "(001)", "cells_in_the_ending": 1, "outer_planes_before_relaxing": "O₂, O at 0.8 Å, Sr₂Zr₂ at 1.2 Å, O at 1.6 Å", "on_the_relaxed_bare_face": "each element's outermost atom lies at a depth of 0.0 Å for O, 0.7 Å for Sr and 0.9 Å for Zr", "hse06_gap_eV": 5.3, "r2scan_rvv10_gap_without_spin_orbit_coupling_eV": 4.28, "spin_orbit_coupling_included": true, "bare_ionisation_energy_eV": 7.03, "bare_electron_affinity_eV": 1.72}, "film": {"formula": "MnSb", "space_group": "P6_3/mmc", "lattice_lengths_A": [4.125, 4.125, 5.763], "face": "(10-10)", "cells_in_the_ending": 1, "outer_planes_before_relaxing": "Sb, Mn₂ at 1.2 Å, Sb at 2.4 Å", "on_the_relaxed_bare_face": "each element's outermost atom lies at a depth of 0.0 Å for Sb and 1.2 Å for Mn", "note": "The lattice lengths are the unstrained crystal's, and the bare levels the strained film's.", "bare_work_function_eV": 4.64}, "fit": "2 cells of MnSb(10-10) on 1 of SrZrO₃(001), with [0001] along [100], in 47.8 Å² and 102 atoms; the film is strained by +1.1% and −0.6% in the plane and −0.3% along its normal", "values": {"electron_barrier_eV": 1.44, "hole_barrier_eV": 3.86, "work_of_separation_J_per_m2": 1.03, "shortest_distance_across_A": 1.98, "interface_dipole_eV": 1.48}, "standard_errors": {}, "definitions": {"electron_barrier_eV": "The substrate's conduction edge less the Fermi level.", "hole_barrier_eV": "The Fermi level less the substrate's valence edge.", "work_of_separation_J_per_m2": "The energy to part the interface into two relaxed slabs, with the film still strained.", "shortest_distance_across_A": "The shortest distance between an atom of the substrate and one of the film.", "interface_dipole_eV": "How far joining raises the film's levels against the substrate's, from where a common vacuum level puts them."}, "search": ["the learned potential PET-MAD, with D3's dispersion, relaxed 32 placings of 2 pairs of endings, and has a work of separation of 1.50 J/m² for this one", "SrZrO₃ ends, before relaxing and in one cell of its face, in O₂, O at 0.8 Å, Sr₂Zr₂ at 1.2 Å, O at 1.6 Å", "MnSb ends, before relaxing and in one cell of its face, in Sb, Mn₂ at 1.2 Å, Sb at 2.4 Å", "the potential has no spin, and was given V in place of Mn", "in the search, magnetic MnSb kept its bulk's structure throughout"], "other_endings": ["in the same DFT with SrZrO₃ ending in O, O at 0.4 Å, O at 1.2 Å, Sr₂Zr₂ at 1.7 Å (the cut goes through a plane of O₂, and leaves it partly filled, with O), which ranks 0.14 J/m² behind: electron barrier 1.44 eV, hole barrier 3.86 eV, dipole +1.48 eV and work of separation 1.03 J/m², with a bare ionisation energy of 7.02 eV for SrZrO₃ and Mn–O nearest across (its joined cell's furthest atom, of O, moved 3.02 Å; less sure, for a rearranged joined cell and a rearranged bare slab)"], "bonding": "shortest distance across 1.98 Å (Mn–O, the film's atom first); contacts within 1.17 times their covalent radii and 0.7 Å of both atoms' shortest: Mn–O 4.2 per nm² at 1.98 Å, Sb–Sr 4.2 per nm² at 3.18–3.22 Å, Sb–Zr 8.4 per nm² at 3.51–3.58 Å", "magnetism": ["bulk MnSb is ferromagnetic, with 3.8 µB on Mn and 3.7 µB for each formula unit, which came lowest from 6 collinear starts in VASP's r²SCAN before it was relaxed, by 80 meV for each magnetic atom; longer and non-collinear orders weren't tried, and the real crystal's may differ", "in our DFT code's spheres, which differ from VASP's, its magnetic atoms nearest the interface have 3.6 to 3.8 µB on Mn, against 4.0 µB on Mn at the bare face; inside the slab they have 3.8 µB on Mn", "with spins started as in the bulk, the joined cell has 60.4 µB, and its parts 59.7"], "moments_of_the_structures_atoms_bohr_magnetons": [-0.0, -0.0, 0.0, 0.0, -0.0, -0.0, 0.0, 0.0, 0.0, -0.0, -0.0, -0.0, -0.0, 0.0, -0.0, -0.0, 0.0, -0.0, -0.0, -0.0, -0.0, -0.0, -0.0, 0.0, 0.0, 0.0, 0.0, -0.0, 0.0, 0.0, 0.0, -0.0, -0.0, 0.0, 0.0, 0.0, 0.0, -0.0, 0.0, 0.0, 0.0, 0.0, -0.0, -0.0, 0.0, 0.0, 0.0, -0.0, 0.0, 0.0, -0.0, -0.0, -0.0, -0.0, 0.0, 0.0, -0.0, -0.0, 0.0, 0.0, 0.0, 0.0, -0.0, -0.0, 0.01, 0.01, -0.0, -0.01, 0.08, 0.08, -0.23, 4.01, 4.01, -0.17, -0.17, 3.81, 3.81, -0.17, -0.17, 3.71, 3.85, -0.16, -0.17, 3.65, 3.83, -0.12, -0.23, 4.01, 4.01, -0.17, -0.17, 3.81, 3.81, -0.17, -0.17, 3.71, 3.84, -0.16, -0.17, 3.65, 3.83, -0.1], "structure": {"cell_A": [[5.826, 0.0, 0.0], [0.0, 8.203, 0.0], [0.0, 0.0, 48.0]], "symbols": "O O O Sr Zr Zr Sr O O O O O O Sr Zr Zr Sr O O O O O O Sr Zr Zr Sr O O O O O O Sr Zr Zr Sr O O O O O O Sr Zr Zr Sr O O O O O O Sr Zr Zr Sr O O O O O O Sr Zr Zr Sr O O O Sb Mn Mn Sb Sb Mn Mn Sb Sb Mn Mn Sb Sb Mn Mn Sb Sb Mn Mn Sb Sb Mn Mn Sb Sb Mn Mn Sb Sb Mn Mn Sb", "substrate_atoms": 70, "positions_from_the_learned_potential_A": [[1.92, 4.05, 7.35], [1.92, 0.05, 7.35], [5.61, 6.15, 7.85], [3.08, 2.05, 8.22], [0.24, 8.16, 8.29], [0.24, 4.15, 8.29], [3.06, 6.16, 8.06], [5.65, 2.05, 8.3], [4.13, 4.29, 9.44], [4.13, 8.01, 9.44], [1.12, 4.35, 10.04], [1.12, 7.95, 10.04], [2.74, 2.05, 10.72], [5.63, 6.15, 11.15], [2.95, 0.01, 11.12], [2.95, 4.09, 11.12], [0.18, 2.05, 11.18], [3.03, 6.15, 11.52], [4.59, 3.79, 12.37], [4.59, 0.31, 12.37], [1.67, 3.79, 12.8], [1.67, 0.31, 12.8], [0.11, 6.15, 13.61], [3.09, 2.05, 14.0], [0.0, 0.0, 14.03], [0.0, 4.1, 14.03], [2.74, 6.15, 14.07], [5.72, 2.05, 14.45], [4.15, 4.41, 15.26], [4.15, 7.89, 15.26], [1.24, 4.41, 15.7], [1.24, 7.89, 15.7], [2.81, 2.05, 16.5], [5.65, 6.15, 16.89], [2.91, 0.0, 16.92], [2.91, 4.1, 16.92], [0.18, 2.05, 16.96], [3.02, 6.15, 17.34], [4.59, 3.79, 18.15], [4.59, 0.31, 18.15], [1.67, 3.79, 18.59], [1.67, 0.31, 18.59], [0.11, 6.15, 19.39], [3.09, 2.05, 19.78], [0.0, 0.0, 19.81], [0.0, 4.1, 19.81], [2.74, 6.15, 19.85], [5.72, 2.05, 20.23], [4.15, 4.41, 21.04], [4.15, 7.89, 21.04], [1.21, 4.29, 21.5], [1.21, 8.01, 21.5], [2.92, 2.05, 22.46], [5.82, 6.15, 22.75], [2.93, 8.18, 22.68], [2.93, 4.13, 22.68], [0.17, 2.05, 22.8], [2.81, 6.15, 22.9], [4.52, 4.08, 24.03], [4.52, 0.02, 24.03], [1.73, 3.96, 24.42], [1.72, 0.15, 24.42], [5.71, 6.16, 25.21], [3.27, 2.05, 25.22], [0.11, 0.02, 25.71], [0.11, 4.09, 25.71], [3.32, 6.15, 25.29], [5.62, 2.05, 25.28], [4.4, 4.14, 27.26], [4.4, 8.2, 27.26], [4.36, 0.02, 40.65], [2.91, 2.08, 39.46], [5.82, 2.08, 39.46], [1.45, 4.13, 38.28], [4.36, 2.08, 37.09], [2.91, 4.13, 35.9], [5.82, 4.13, 35.9], [1.45, 2.08, 34.72], [4.36, 0.02, 33.53], [2.91, 2.08, 32.34], [5.82, 2.08, 32.34], [1.45, 4.13, 31.15], [4.36, 2.08, 29.97], [2.91, 0.02, 28.78], [5.82, 0.02, 28.78], [1.45, 2.08, 27.59], [4.36, 4.13, 40.65], [2.91, 6.18, 39.46], [5.82, 6.18, 39.46], [1.45, 0.02, 38.28], [4.36, 6.18, 37.09], [2.91, 0.02, 35.9], [5.82, 0.02, 35.9], [1.45, 6.18, 34.72], [4.36, 4.13, 33.53], [2.91, 6.18, 32.34], [5.82, 6.18, 32.34], [1.45, 0.02, 31.15], [4.36, 6.18, 29.97], [2.91, 4.13, 28.78], [5.82, 4.13, 28.78], [1.45, 6.18, 27.59]], "relaxed_positions_A": [[1.92, 4.05, 7.35], [1.92, 0.05, 7.35], [5.61, 6.15, 7.85], [3.08, 2.05, 8.22], [0.24, 8.16, 8.29], [0.24, 4.15, 8.29], [3.06, 6.16, 8.06], [5.65, 2.05, 8.3], [4.13, 4.29, 9.44], [4.13, 8.01, 9.44], [1.12, 4.35, 10.04], [1.12, 7.95, 10.04], [2.74, 2.05, 10.72], [5.63, 6.15, 11.15], [2.95, 0.01, 11.12], [2.95, 4.09, 11.12], [0.18, 2.05, 11.18], [3.03, 6.15, 11.52], [4.59, 3.79, 12.37], [4.59, 0.31, 12.37], [1.67, 3.79, 12.8], [1.67, 0.31, 12.8], [0.11, 6.15, 13.61], [3.09, 2.05, 14.0], [0.0, 0.0, 14.03], [0.0, 4.1, 14.03], [2.74, 6.15, 14.07], [5.72, 2.05, 14.45], [4.15, 4.41, 15.26], [4.15, 7.89, 15.26], [1.24, 4.41, 15.7], [1.24, 7.89, 15.7], [2.81, 2.05, 16.5], [5.65, 6.15, 16.89], [2.91, 0.0, 16.92], [2.91, 4.1, 16.92], [0.18, 2.05, 16.96], [3.02, 6.15, 17.34], [4.59, 3.79, 18.15], [4.59, 0.31, 18.15], [1.67, 3.79, 18.59], [1.67, 0.31, 18.59], [0.11, 6.15, 19.39], [3.09, 2.05, 19.78], [0.0, 0.0, 19.81], [0.0, 4.1, 19.81], [2.74, 6.15, 19.85], [5.72, 2.05, 20.23], [4.15, 4.41, 21.04], [4.15, 7.89, 21.04], [1.24, 4.35, 21.48], [1.24, 7.95, 21.49], [2.85, 2.05, 22.44], [5.68, 6.15, 22.66], [2.92, 8.18, 22.71], [2.92, 4.12, 22.71], [0.13, 2.05, 22.77], [2.97, 6.15, 22.97], [4.67, 3.99, 23.88], [4.67, 0.12, 23.88], [1.84, 3.99, 24.51], [1.84, 0.11, 24.51], [5.72, 6.15, 25.13], [3.23, 2.05, 25.43], [0.02, -0.0, 25.58], [0.02, 4.11, 25.58], [3.19, 6.15, 25.45], [5.74, 2.05, 25.33], [4.21, 4.14, 26.78], [4.21, 8.16, 26.78], [4.71, 0.0, 40.96], [3.25, 2.05, 39.77], [6.17, 2.05, 39.77], [1.8, 4.1, 38.59], [4.71, 2.05, 37.4], [3.25, 4.1, 36.21], [6.17, 4.1, 36.21], [1.8, 2.05, 35.02], [4.71, 0.0, 33.84], [3.24, 2.05, 32.68], [6.15, 2.05, 32.64], [1.85, 4.11, 31.52], [4.52, 2.05, 30.24], [3.32, -0.03, 28.54], [6.11, 0.02, 29.37], [1.47, 2.05, 28.12], [4.71, 4.1, 40.96], [3.25, 6.15, 39.77], [6.17, 6.15, 39.77], [1.8, 0.0, 38.59], [4.71, 6.15, 37.4], [3.25, 0.0, 36.21], [6.17, 0.0, 36.21], [1.8, 6.15, 35.02], [4.71, 4.1, 33.84], [3.24, 6.15, 32.68], [6.15, 6.15, 32.64], [1.85, 0.0, 31.52], [4.54, 6.15, 30.25], [3.32, 4.14, 28.54], [6.11, 4.09, 29.37], [1.39, 6.15, 28.08]], "largest_force_eV_per_A": 0.065}, "run_times": ["structure search with the learned potential PET-MAD and D3 (102 atoms): 293 s on 16 vCPUs (AMD EPYC).", "r²SCAN+rVV10 potentials and edges of a bulk crystal in our DFT code (20 atoms): 7 s on 16 vCPUs (AMD EPYC).", "HSE06 band edges of a bulk crystal in our DFT code (20 atoms): 8 s on 60 vCPUs (AMD EPYC).", "r²SCAN+rVV10 relaxation of a slab in our DFT code, 7 runs (32 to 102 atoms): 94 to 3,845 s each on 16 vCPUs (Intel Xeon).", "r²SCAN+rVV10 single point of a slab in our DFT code, 2 runs (102 atoms): 186 to 193 s each on 60 vCPUs (AMD EPYC).", "r²SCAN+rVV10 single point of a slab in our DFT code, 3 runs (32 to 70 atoms): 44 to 161 s each on 16 vCPUs (Intel Xeon)."]}